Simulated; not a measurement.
{"formula": "Ba2Pa2O7", "space_group": "Imma", "property": "orbital make-up of the electronic states", "method": {"name": "r²SCAN, with Löwdin's projections of the states", "program": "our DFT code", "known_error": "In our tests on 61 crystals, our DFT code and VASP agreed within 0.05 eV on a centre and 1 point on a share nine times in ten, but another choice of orbitals often changes a share by 10 to 60% of itself, and typically moves a centre by 0.1 eV, or by 0.3 for an early metal's d and 0.7 for a metal's p."}, "notes": ["Our DFT code projects the states on free atoms' orbitals, made orthogonal by Löwdin's method, and our own script averages over energy, so counts and shares are approximate.", "A shell's centre is the mean energy of the middle 80% of its filled states, over all its element's atoms, and its marks are the means around their 10% and 90% points. Its count includes its share of the bonds, so a formally empty shell has one too.", "What a shell has below the lowest energy that is counted, as in the 2s bands of N, O and F, is left out, so its count can be short.", "Energies are from the valence-band top, and states are counted down to −12 eV, or −17 for Ba 5p. A shell may have gaps between its marks, so its centre is a mean and needn't be a level. Weight in a distant band can pull a mark far out, and the centre too.", "In reality the 5f states of Pa are much changed by spin–orbit coupling and by correlation, which are left out, so their figures are only a rough guide.", "The shares of the highest filled and the lowest empty state are means over any states that are degenerate with them. Those within 0.3 eV can differ, since a flatter band nearby can outweigh that state.", "The rest of the states lies in shells that aren't named, such as most elements' outer s, or in no orbital, as between the atoms. Most metals' empty p shells aren't projected on, so their neighbours' counts and shares take in part of that weight.", "The empty d shell of Ba is projected on for the shares, and not for the counts.", "The d shells of Ba and Pa are wide enough to take in part of the neighbours' states, so their weight in the filled states can be too high.", "These states are calculated without spin–orbit coupling, which would split Ba 5p.", "The remaining notes are on the crystal's structure and ground state.", "Few compounds of Pa have been made, so a missing competing phase is likelier than usual.", "Where empty 5f levels set the gap, that in r²SCAN can be far narrower than a hybrid functional's, and we haven't tested it against measurement.", "With spin–orbit coupling a gap in r²SCAN is usually too narrow, so it needn't be nearer the real one than the gap without."], "values": {"filled_shells": {"Ba 5p": {"electrons_per_atom": 5.9, "centre_eV": -10.74, "lower_mark_eV": -11.1, "upper_mark_eV": -9.8}, "Pa 6d": {"electrons_per_atom": 1.6, "centre_eV": -2.89, "lower_mark_eV": -3.8, "upper_mark_eV": -1.7}, "Pa 5f": {"electrons_per_atom": 1.5, "centre_eV": -1.62, "lower_mark_eV": -2.8, "upper_mark_eV": -0.6}, "O 2p": {"electrons_per_atom": 4.8, "centre_eV": -1.87, "lower_mark_eV": -3.3, "upper_mark_eV": -0.6}}, "shares_within_0.3_eV_of_the_valence_band_top_percent": {"O 2p": 76, "Pa 5f": 11, "Ba 5d": 2, "the rest": 11}, "shares_within_0.3_eV_of_the_conduction_band_bottom_percent": {"Pa 5f": 95, "Ba 5d": 3, "O 2p": 1, "the rest": 1}, "shares_of_the_highest_filled_state_percent": {"O 2p": 79, "Pa 5f": 8, "the rest": 13}, "shares_of_the_lowest_empty_state_percent": {"Pa 5f": 90, "Ba 5d": 8, "O 2p": 1, "Pa 6d": 1, "the rest": 1}}, "structure": {"cell": {"a": 8.253, "b": 11.424, "c": 8.292}, "sites": [["Ba", "4a", 0, 0, 0], ["Ba", "4c", 0.25, 0.25, 0.25], ["Pa", "4b", 0, 0, 0.5], ["Pa", "4d", 0.25, 0.25, 0.75], ["O", "4e", 0, 0.25, 0.8381], ["O", "8h", 0, 0.0938, 0.2822], ["O", "16j", 0.2054, 0.1189, 0.5656]], "relaxed_in": "r²SCAN", "starting_structure": "a guess, made by putting other elements into another crystal's structure, and relaxing or resizing it with learned potentials"}, "ground_state": {"method": "r²SCAN", "program": "our DFT code", "energy_above_hull_meV_per_atom": 0, "magnetic_order": "none"}, "notes_on_the_results": {"notes": ["The highest energy at which Ba 5p holds most of the states is −10.07 eV, and the next band begins 6.00 eV above that."]}, "run_times": {"this_property": ["Our DFT code, r²SCAN single point with density of states, 2 runs (22 atoms, 5×5×5 k-mesh, 10×10×10 k-mesh for the density of states): 41 to 95 s each on 16 vCPUs.", "Of these, the runs added for the analysis of the shells (methods run: r²SCAN) used 11 vCPU-minutes.", "Of these, the runs added for the analysis of the band edges (methods run: r²SCAN) used 25 vCPU-minutes.", "A calculation may also rest on runs that weren't added for it."]}}